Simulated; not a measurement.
{"formula": "Pd6InO8", "space_group": "Fm-3m", "property": "Bader charges", "method": {"name": "r²SCAN, with Bader's analysis of the density", "program": "our DFT code", "known_error": "In our tests on over 100 crystals, our DFT code's and VASP's mean charges of an element differed by 0.01 e in the median, and by about 0.3 e at most, in perchlorates, where our DFT code's match a calculation with all the electrons."}, "notes": ["A Bader charge is not an oxidation state: in a salt it's usually smaller, and in an alloy it also counts how the atoms share the space.", "Our own script averages the atoms' charges, and gives any maximum of the density on a bond between two like atoms of a non-metal or metalloid to those atoms.", "Electrons between the atoms, as in an electride, count as an atom's unless the density has a maximum there."], "structure": {"cell": {"a": 9.519}, "sites": [["Pd", "24d", 0, 0.25, 0.25], ["In", "4a", 0, 0, 0], ["O", "32f", 0.1383, 0.1383, 0.1383]], "relaxed_in": "r²SCAN", "starting_structure": "a guess, made by putting other elements into another crystal's structure, and relaxing or resizing it with learned potentials"}, "values": {"mean_charges_e": {"Pd": 0.96, "In": 1.97, "O": -0.97}, "mean_basin_volumes_Å3": {"Pd": 19.7, "In": 11.4, "O": 10.3}}, "ground_state": {"method": "r²SCAN", "program": "our DFT code", "energy_above_hull_meV_per_atom": 0, "magnetic_order": "none"}, "notes_on_the_results": {"notes": ["The remaining notes are on the crystal's structure and ground state.", "The ground state's Fermi level lies about 0.3 eV below a gap of about 1.2 eV, with 1 hole between them for every 15 atoms."]}, "run_times": {"this_property": ["Our DFT code, r²SCAN single point with Bader charges (15 atoms, 432 k-points): 16 s on 4 vCPUs (AMD EPYC)."]}}